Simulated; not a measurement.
{"series": "Local modes of C_O–H_i(+1) across hosts", "what_changes": "the host", "about": "These values are gathered from the members' own records, and the series may have further members that aren't given here. A pair of members is compared in the methods that have both. The methods disagree on it if two put it in opposite orders, each by more than any stated margin, and it's otherwise too close to tell if one is within that margin. Signs are counted likewise. A percentage is null where the mean size is within the margin. Agreement between methods doesn't show that they're right.", "quantities": [{"quantity": "the harmonic wavenumber of the highest local vibrational mode of the defect's light atoms and their neighbours, in cm⁻¹", "methods_and_checks": ["Plane-wave PAW DFT in VASP, by finite displacements, in cells of 64 to 224 sites. Each method relaxes the defect itself, on one fixed lattice. A mode counts as local only outside the host's phonon bands, so a defect with none may still vibrate faster than one whose mode lies in a gap between them. Another method's value is for the mode that is highest in r²SCAN, though it may not be that method's own highest. It's r²SCAN's value times their ratio, which may be from a smaller cell or fewer k-points. A small v is a vacancy. For modes of H, r²SCAN passed a check against 43 measured lines, mostly stretches, in Si, Ge, III–V and II–VI compounds and oxides. Taking the anharmonic fundamental where one is given, it was 3.3% off on average and 12% at worst, and its changes between defects in one host were 15% off, with the right sign in all 61 that were over 3%. Ten of those stretches have only a harmonic value, which was 5% too high on average. With the same anharmonic shifts, HSE06 was about 4% off (mostly too high), PBEsol 6% (mostly too low) and RPBE 3%."], "members": [{"member": "Hf₀.₅Zr₀.₅O₂ in hafnia's polar orthorhombic form, with Hf and Zr in alternate (001) planes", "note": "In r²SCAN it lies 289% above the host's phonon bands. The light atom with the largest share is H (93%), which is nearest to C at 1.09 Å and Hf at 2.51 Å. Its form may be metastable in r²SCAN.", "r²SCAN": 3052.0, "HSE06": 3080.0, "PBEsol": 2922.0, "RPBE": 3003.0}, {"member": "bixbyite In₂O₃", "note": "In r²SCAN it lies 354% above the host's phonon bands. The light atom with the largest share is H (93%), which is nearest to C at 1.11 Å and In at 2.07 Å.", "r²SCAN": 2849.0, "HSE06": 2894.0, "PBEsol": 2760.0, "RPBE": 2837.0}, {"member": "monoclinic HfO₂", "note": "In r²SCAN it lies 283% above the host's phonon bands. The light atom with the largest share is H (93%), which is nearest to C at 1.09 Å and Hf at 2.38 Å.", "r²SCAN": 3142.0, "HSE06": 3152.0, "PBEsol": 3012.0, "RPBE": 3110.0}, {"member": "monoclinic ZrO₂", "note": "In r²SCAN it lies 285% above the host's phonon bands. The light atom with the largest share is H (93%), which is nearest to C at 1.09 Å and Zr at 2.34 Å.", "r²SCAN": 3101.0, "HSE06": 3110.0, "PBEsol": 2961.0, "RPBE": 3059.0}, {"member": "polar orthorhombic HfO₂", "note": "In r²SCAN it lies 288% above the host's phonon bands. The light atom with the largest share is H (93%), which is nearest to C at 1.09 Å and Hf at 2.49 Å.", "r²SCAN": 3055.0, "HSE06": 3084.0, "PBEsol": 2925.0, "RPBE": 3012.0}, {"member": "α-Al₂O₃", "note": "In r²SCAN it lies 265% above the host's phonon bands. The light atom with the largest share is H (93%), which is nearest to C at 1.08 Å and Al at 1.89 Å.", "r²SCAN": 3204.0, "HSE06": 3218.0, "PBEsol": 3036.0, "RPBE": 3110.0}, {"member": "α-quartz SiO₂", "note": "In r²SCAN it lies 154% above the host's phonon bands. The light atom with the largest share is H (92%), which is nearest to C at 1.09 Å.", "r²SCAN": 3116.0, "HSE06": 3137.0, "PBEsol": 3007.0, "RPBE": 3098.0}, {"member": "β-Ga₂O₃", "note": "In r²SCAN it lies 189% above the host's phonon bands. The light atom with the largest share is H (92%), which is nearest to O at 1.04 Å.", "r²SCAN": 2340.0, "HSE06": 2452.0, "PBEsol": 1921.0, "RPBE": 2280.0}], "agreement": {"margin": 10.0, "all methods": {"on_each_member's_sign": {"agree": 8, "disagree": 0}, "on_each_pair's_order": {"agree": 25, "disagree": 0, "too_close_to_tell": 3}}, "HSE06 against r²SCAN": {"on_each_member's_sign": {"agree": 8, "disagree": 0}, "on_each_pair's_order": {"agree": 27, "disagree": 0, "too_close_to_tell": 1}, "mean_difference": 33.5, "mean_absolute_difference_as_percent_of_the_mean_size": 1.1, "mean_absolute_difference_in_changes_between_members_as_percent_of_their_mean_size": 12.2}, "PBEsol against r²SCAN": {"on_each_member's_sign": {"agree": 8, "disagree": 0}, "on_each_pair's_order": {"agree": 26, "disagree": 0, "too_close_to_tell": 2}, "mean_difference": -164.0, "mean_absolute_difference_as_percent_of_the_mean_size": 5.5, "mean_absolute_difference_in_changes_between_members_as_percent_of_their_mean_size": 34.0}, "RPBE against r²SCAN": {"on_each_member's_sign": {"agree": 8, "disagree": 0}, "on_each_pair's_order": {"agree": 26, "disagree": 0, "too_close_to_tell": 2}, "mean_difference": -43.8, "mean_absolute_difference_as_percent_of_the_mean_size": 1.5, "mean_absolute_difference_in_changes_between_members_as_percent_of_their_mean_size": 10.8}}}]}